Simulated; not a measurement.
{"property": "nucleation of a metal on a surface: a small cluster, flat against heaped", "metal": "Au", "atoms": 6, "substrate": "Mo(110)", "series": ["Au clusters on Mo(110), by the number of atoms", "Clusters of 6 atoms on Mo(110), by the metal", "Clusters of 6 Au atoms, by the substrate"], "slab": "The slab was cut from the bulk crystal, and its lowest 48 atoms are held. Its cell has 96 atoms.", "method": "Plane-wave PAW DFT, with a dipole correction, a 3×3 k-mesh and 0.15 eV of Gaussian smearing, from which the energies are extrapolated to none. r²SCAN+rVV10 (cutoff 450 eV) chose the structures. RPBE (420 eV) and PBEsol (420 eV) relaxed those again wherever they give a value, with no wider search. Each of these has its own lattice constant. In the DFT code each final energy had a search for lower electronic states with collinear spins, which doesn't try every magnetic order. There is no spin–orbit, zero-point or thermal term, and no vibrations were calculated. The free atom is in each method's lowest state, which needn't be the real atom's.", "search": "The learned potentials PET-MAD-S v1.6.0 and PET-OMat-S v1.0.0 (with D3) relaxed 200 random, grown and altered starts, and any that split or came within 4.3 Å of its periodic image was dropped. r²SCAN+rVV10 at 450 eV on a 2×2 k-mesh shifted off Γ began to relax 20 of their low structures, and went on with 8, of which 4 had the full settings. A potential also chose some of the relaxations' steps, but every structure here ends on DFT's own forces (at most 0.06 eV/Å, or 0.08 in the other relaxed methods).", "definitions": "A cluster is heaped if an atom sits on top of others, or stands over 1.2 Å above one and clearly further from the slab, so an upright one counts. Any other is called flat, and can be tilted, puckered or even three-dimensional. Either may be a saddle. One under which a bond of the slab has parted counts apart, as reacted. Reactions, alloying and defects weren't searched for. But for their difference, the energies are of the lower of flat and heaped, and a positive binding is a gain.", "known_errors": "This method missed our own marks against measurements. In r²SCAN+rVV10, dimers' binding on metals had a median error of 47% (0.09 eV; always guessing the measured median gives 34%), too strong in 6 of 14, with the right sign in 10 of 11 changes over 0.1 eV. Lone atoms' binding, nearly all on metals, had a median error of 26% (0.53 eV; always guessing the measured median gives 15%), too strong in 21 of 26, with the right sign in 48 of 62 changes over 0.1 eV. Whether the flat cluster of six is the lower gave the observed wetting in 50 of 59 pairs, and wrongly said 'wets' in 9 and 'does not wet' in 0, while guessing that metals alone are wetted gets 50. No nitride, silica or passivated face was among these. A search of twice the effort from another seed, on 25 random pairs of this sort, ended over 0.1 eV lower for 8 of 129 structures and as much higher for 1 (by at most 1.2 eV, or 11% of that one's binding against free atoms). It found 6 forms that the first hadn't, and missed 3. With a denser mesh (and a metal one layer thicker) or a wider sheet, the binding per atom of 12 clusters of four against free atoms moved by at most 0.09 eV (2%). Heaped less flat moved by at most 0.11 eV (10% of its mean size), but for one case whose new search missed the lowest heap, by 2.0 eV.", "doubts": ["Some of these results are doubtful; see the notes after them."], "energies_eV": {"heaped less flat, for the whole cluster (positive if flat is lower)": {"r²SCAN+rVV10": 0.94, "RPBE": 0.71, "PBEsol": 0.98}, "binding per atom, against lone adatoms": {"r²SCAN+rVV10": 0.11, "RPBE": -0.04, "PBEsol": 0.13}, "binding of the last atom, against a lone adatom": {"r²SCAN+rVV10": 0.21, "RPBE": -0.18, "PBEsol": 0.23}, "energy per atom over the bulk metal": {"r²SCAN+rVV10": -0.43, "RPBE": -0.65, "PBEsol": -0.47}, "binding per atom, against free atoms": {"r²SCAN+rVV10": 4.25, "RPBE": 3.11, "PBEsol": 4.21}, "binding against two clusters, of 4 and 2 atoms": {"r²SCAN+rVV10": 0.28, "RPBE": -0.1, "PBEsol": 0.32}, "binding against two clusters, of 3 and 3 atoms": {"r²SCAN+rVV10": 0.3, "RPBE": -0.02, "PBEsol": 0.32}}, "agreement_on_the_sign": {"heaped less flat, for the whole cluster (positive if flat is lower)": "all 3 methods agree", "binding per atom, against lone adatoms": "too close to tell, as a value is within 0.04 eV of zero"}, "structures_in_r²SCAN+rVV10": {"surface_cell_ang": [[10.89, -7.7], [7.26, 10.27]], "flat": {"shape": "planar", "raised_atoms": 0, "distances_between_neighbours_ang": [2.87, 2.87, 2.91, 2.91, 3.01, 3.01, 3.01, 3.01, 3.04], "each_atom's_nearest_in_the_slab_ang": ["Mo 2.75, Mo 2.77, Mo 2.94", "Mo 2.75, Mo 2.77, Mo 2.94", "Mo 2.70, Mo 2.71, Mo 2.79", "Mo 2.67, Mo 2.73, Mo 3.02, Mo 3.05", "Mo 2.67, Mo 2.73, Mo 3.03, Mo 3.04", "Mo 2.70, Mo 2.71, Mo 2.79"], "heights_over_the_clean_slab's_highest_atom_but_H_ang": [2.24, 2.24, 2.16, 2.12, 2.12, 2.16], "largest_move_of_a_slab_atom_but_H_ang": 0.11, "bader_charge_e": -2.87, "atoms'_Hirshfeld_moments_muB": [0.0, 0.0, 0.0, 0.0, 0.0, 0.0], "moment_of_the_cell_muB": 0.0, "work_function_eV": 4.63, "binding_within_the_cluster_lifted_off_and_frozen_eV": 9.7, "binding_of_that_frozen_cluster_to_the_slab_eV": 15.8, "distance_to_its_periodic_image_ang": 6.0, "atoms_from_its_middle_ang": ["Au -0.67 1.36 0.07", "Au 0.67 -1.36 0.06", "Au -3.53 1.51 -0.01", "Au -2.24 -1.21 -0.05", "Au 2.24 1.21 -0.05", "Au 3.53 -1.51 -0.01"], "nearest_slab_atoms_ang": ["Mo 1.31 -0.01 -2.24", "Mo -1.30 0.00 -2.24", "Mo 4.14 0.07 -2.11", "Mo -4.14 -0.08 -2.11", "Mo 2.21 -2.61 -2.11", "Mo -2.20 2.61 -2.11", "Mo -3.22 -2.61 -2.17", "Mo 3.23 2.61 -2.17", "Mo -0.50 -2.63 -2.11", "Mo 0.50 2.63 -2.11", "Mo -5.01 2.59 -2.12", "Mo 5.01 -2.59 -2.12"]}, "heaped": {"shape": "three-dimensional", "raised_atoms": 1, "distances_between_neighbours_ang": [2.68, 2.7, 2.72, 2.84, 2.87, 3.01, 3.09, 3.14, 3.19, 3.43], "each_atom's_nearest_in_the_slab_ang": ["Mo 2.72, Mo 2.74, Mo 2.75", "Mo 2.73, Mo 2.80, Mo 2.82", "Mo 4.25", "Mo 2.71, Mo 2.73, Mo 2.79", "Mo 2.67, Mo 2.72, Mo 2.90", "Mo 2.70, Mo 2.72, Mo 2.93"], "heights_over_the_clean_slab's_highest_atom_but_H_ang": [2.19, 2.24, 4.13, 2.18, 2.14, 2.15], "largest_move_of_a_slab_atom_but_H_ang": 0.1, "bader_charge_e": -2.54, "atoms'_Hirshfeld_moments_muB": [0.0, 0.0, 0.0, 0.0, 0.0, 0.0], "moment_of_the_cell_muB": 0.0, "work_function_eV": 4.71, "binding_within_the_cluster_lifted_off_and_frozen_eV": 10.05, "binding_of_that_frozen_cluster_to_the_slab_eV": 14.51, "distance_to_its_periodic_image_ang": 8.0, "atoms_from_its_middle_ang": ["Au 2.87 -1.32 -0.31", "Au 0.03 -1.31 -0.26", "Au -0.08 0.59 1.62", "Au -1.57 1.73 -0.33", "Au -2.83 -1.10 -0.37", "Au 1.60 1.41 -0.35"], "nearest_slab_atoms_ang": ["Mo -2.13 0.27 -2.55", "Mo 2.43 2.86 -2.48", "Mo -3.99 -2.35 -2.49", "Mo 3.35 0.32 -2.43", "Mo 0.54 0.24 -2.57", "Mo -0.26 2.86 -2.44", "Mo -1.25 -2.37 -2.44", "Mo 4.24 -2.33 -2.46", "Mo 1.46 -2.37 -2.43", "Mo -3.03 2.83 -2.44", "Mo -4.86 0.23 -2.45"]}}, "lone_adatom": {"binding_against_the_free_atom_eV": {"r²SCAN+rVV10": 4.14, "RPBE": 3.15, "PBEsol": 4.07}, "in_r²SCAN+rVV10": {"each_atom's_nearest_in_the_slab_ang": ["Mo 2.67, Mo 2.67, Mo 2.91"], "heights_over_the_clean_slab's_highest_atom_but_H_ang": [2.09], "largest_move_of_a_slab_atom_but_H_ang": 0.07, "bader_charge_e": -0.57, "atoms'_Hirshfeld_moments_muB": [0.0], "moment_of_the_cell_muB": 0.0, "work_function_eV": 4.66}}, "free_atom's_unpaired_electrons": {"r²SCAN+rVV10": 1.0, "RPBE": 1.0, "PBEsol": 1.0}, "bulk_metal_cohesive_energy_eV": {"r²SCAN+rVV10": 3.82, "RPBE": 2.46, "PBEsol": 3.73}, "clean_slab_in_r²SCAN+rVV10": {"work_function_eV": 4.75}, "other_runs": "Those of the lone adatom, the clean slab and the other references are in this pair's record of two atoms, and each smaller cluster's in its own.", "notes_on_the_results": {"doubts": ["With 4 Au a learned potential gave a lower structure that came too near its periodic image, such as an endless chain, so a larger cell may hold a lower and longer shape."]}, "run_times": ["search for a cluster's structures on the learned potential PET-MAD-S v1.6.0 (102 atoms): 358 s on 8 vCPUs (AMD EPYC).", "search for a cluster's structures on the learned potential PET-OMat-S v1.0.0 (102 atoms): 197 s on 8 vCPUs (Intel Xeon).", "r²SCAN+rVV10 points of a first look at a cluster (first steps chosen on PET-MAD-S v1.6.0, corrected to them), in the DFT code, 10 runs (102 atoms): 146 to 178 s each on 8 vCPUs (AMD EPYC).", "r²SCAN+rVV10 points of a first look at a cluster (first steps chosen on PET-OMat-S v1.0.0, corrected to them), in the DFT code, 10 runs (102 atoms): 146 to 207 s each on 8 vCPUs (AMD EPYC).", "r²SCAN+rVV10 points that relax a cluster (first steps chosen on PET-MAD-S v1.6.0, corrected to them), in the DFT code, 2 runs (102 atoms): 86 to 88 s each on 8 vCPUs (AMD EPYC).", "r²SCAN+rVV10 points that relax a cluster, with the search for lower states (first steps chosen on PET-OMat-S v1.0.0, corrected to them), in the DFT code, 3 runs (102 atoms): 402 to 513 s each on 32 vCPUs (AMD EPYC).", "r²SCAN+rVV10 points that relax a cluster, with the search for lower states (first steps chosen on PET-MAD-S v1.6.0, corrected to them), in the DFT code (102 atoms): 450 s on 32 vCPUs (AMD EPYC).", "RPBE points that relax a cluster, with the search for lower states (first steps chosen on PET-OMat-S v1.0.0, corrected to them), in the DFT code, 2 runs (102 atoms): 177 to 202 s each on 32 vCPUs (AMD EPYC).", "PBEsol points that relax a cluster, with the search for lower states (first steps chosen on PET-OMat-S v1.0.0, corrected to them), in the DFT code, 2 runs (102 atoms): 207 to 229 s each on 32 vCPUs (AMD EPYC).", "r²SCAN+rVV10 single points of a cluster lifted off its slab, with the search for lower states, in the DFT code, 2 runs (6 atoms): 51 to 60 s each on 8 vCPUs (AMD EPYC)."]}